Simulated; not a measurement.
{"title": "Ordered monolayers of R–PO(OH)₂ (R = dodecyl) on bare NiAl(110)", "method": "Plane-wave PAW DFT in VASP 6.6.1, at 0 K with no vibrations. rev-vdW-DF2 relaxed the structures, and r²SCAN+rVV10, optB88-vdW and BEEF-vdW are single points on those. The three vdW-DFs use VASP's recommended PAW datasets at 500 eV, and r²SCAN+rVV10 harder ones at 600 eV. The single points have real-space projectors, a dipole correction and on a metal a finer mesh of k-points than the relaxations. Smearing is Gaussian, of 0.15 eV on a metal and otherwise 0.03, and energies are extrapolated to none. At each density, rigid molecules with extended chains were packed from random starts, the learned potential PET-MAD-S with D3 relaxed and varied the best of those, and DFT relaxed the lowest few. The free molecule is the lowest of up to four conformers, with its chain extended. Where a layer seemed to lie too high it had a further start, which was built from a like layer with another tail or on a like face, or came from a longer search on the potential.", "known_errors": "This kind of calculation missed our marks against measured monolayers, each of which was compared at its measured density, or else at the one with the lowest energy per molecule. For 33 layers the change of work function was off by 0.5 to 0.6 eV (69 to 87%, by the functional), mostly too negative, which is about as poor as guessing one value. Only 8 of those were measured from a clean face, and there rev-vdW-DF2 was off by 0.4 eV (56%). The tilts of 22 were off by 23° (109%), mostly too large. The thicknesses of 13 were off by 18%, and the densities of 18 by 19%, both mostly too small. The energies are unchecked. A second, harder search of 55 random layers found a packing over 0.1 eV lower for 3 of them, by up to 0.3 eV (16%). It moved their changes of work function, which depend strongly on the packing, by about 0.14 eV (12%) on average, and by up to 1.6 eV. Finer k-points moved 16 layers' energies by at most 0.02 eV (0.3% on average). The layer is a perfect crystal with at most three molecules in its cell, on a flat face. So small a cell can space the heads unevenly, which overstates a layer's crowding. A real layer has disordered chains, domains and pinholes, and may rebuild the face, as thiolates do on Cu, Ag and Au by binding adatoms. The search started from the stated form of the head, with acidic protons free to move, so another form may be lower. No barrier to forming the layer, or to its falling apart, was calculated. The energies leave out the entropy that a gas loses on binding, and any solvent, so they don't by themselves say which density forms. ", "face": {"name": "bare NiAl(110)", "made": "The slab was cut from the bulk crystal, with 4 atomic layers. The lowest 2 are held at the bulk's places. It keeps the lattice constants of r²SCAN+rVV10, and was relaxed again in each layer's own cell."}, "molecule": {"formula": "C₁₂H₂₇O₃P", "smiles": "OP(=O)(O)CCCCCCCCCCCC", "R": "dodecyl"}, "equation": "R–PO(OH)₂ → RPO₃* + H₂", "notation": "* marks what is on the face, and a negative energy is downhill from the clean face and the gas. A tilt is from the face's normal, and the thickness runs from the clean face's highest atom to each molecule's highest, both other than H, and is averaged over the cell's molecules. The change of work function is that of the vacuum level over the face, against that under the slab.", "layers": [{"molecules_per_nm²": 4.33, "area_per_molecule_Å²": 23.1, "molecules_in_the_cell": 1, "k_points": "9×9", "energy_of_the_equation_per_molecule_eV": {"rev-vdW-DF2": -3.09, "r²SCAN+rVV10": -3.13, "optB88-vdW": -3.72, "BEEF-vdW": -2.58}, "energy_per_area_in_rev-vdW-DF2_eV_per_nm²": -13.4, "change_of_work_function_eV": {"rev-vdW-DF2": -2.05, "r²SCAN+rVV10": -2.2, "optB88-vdW": -2.03, "BEEF-vdW": -1.94}, "work_function_of_the_clean_slab_eV": {"rev-vdW-DF2": 4.95, "r²SCAN+rVV10": 4.9, "optB88-vdW": 4.92, "BEEF-vdW": 4.93}, "tilt_of_each_tail_degrees": [40], "thickness_Å": 14.4, "gauche_bonds_within_the_cell's_tails": 0, "each_molecule's_bonds_to_the_face_Å": ["O–Al 1.89, O–Al 1.90, O–Al 1.91, O–Ni 2.09"], "packings_relaxed_with_the_potential": 78, "DFT's_other_packings_above_it_eV_per_molecule": [0.0, 0.02]}, {"molecules_per_nm²": 3.46, "area_per_molecule_Å²": 28.9, "molecules_in_the_cell": 2, "k_points": "4×8", "energy_of_the_equation_per_molecule_eV": {"rev-vdW-DF2": -3.76, "r²SCAN+rVV10": -3.9, "optB88-vdW": -4.47, "BEEF-vdW": -3.2}, "energy_per_area_in_rev-vdW-DF2_eV_per_nm²": -13.0, "change_of_work_function_eV": {"rev-vdW-DF2": -1.31, "r²SCAN+rVV10": -1.4, "optB88-vdW": -1.28, "BEEF-vdW": -1.23}, "work_function_of_the_clean_slab_eV": {"rev-vdW-DF2": 4.92, "r²SCAN+rVV10": 4.87, "optB88-vdW": 4.9, "BEEF-vdW": 4.91}, "tilt_of_each_tail_degrees": [54, 55], "thickness_Å": 12.1, "gauche_bonds_within_the_cell's_tails": 0, "each_molecule's_bonds_to_the_face_Å": ["O–Al 1.80, O–Al 1.81, O–Al 1.85", "O–Al 1.82, O–Al 1.83, O–Al 1.84, O–Ni 2.18"], "packings_relaxed_with_the_potential": 80, "DFT's_other_packings_above_it_eV_per_molecule": [0.75], "doubts": ["Some of these results are doubtful; see the notes after them."], "notes_on_the_results": {"doubts": ["The molecules have pulled 1 Al a cell out of the face, so they may go on to etch it."]}}], "between_the_densities": {"molecules_per_nm²_with_the_lowest_energy_per_molecule": {"rev-vdW-DF2": 3.46, "r²SCAN+rVV10": 3.46, "optB88-vdW": 3.46, "BEEF-vdW": 3.46}, "one_density_is_within_0.05_eV_of_the_lowest_in_every_method": true, "energy_of_each_added_molecule_eV": {"from 3.46 to 4.33 per nm²": {"rev-vdW-DF2": -0.4, "r²SCAN+rVV10": 0.0, "optB88-vdW": -0.7, "BEEF-vdW": -0.1}}, "note": "An added molecule's energy is a small difference between two layers, which magnifies their errors several times."}, "structure_of_one_layer": {"molecules_per_nm²": 4.33, "cell_Å": [[-2.857, 4.041, 0.0], [-2.857, -4.041, 0.0], [0.0, 0.0, 42.0]], "atoms_Å": ["Ni -2.86 2.02 1.00 held", "Al -4.29 0.00 1.00 held", "Ni 0.00 0.00 3.02 held", "Al -1.43 -2.02 3.02 held", "Ni -2.80 -2.01 5.20", "Al -1.43 0.03 4.98", "Ni -2.89 0.04 6.86", "Al -1.43 2.10 7.23", "Ni -2.86 -2.02 1.00 held", "Al -1.43 0.00 1.00 held", "Ni -2.86 0.00 3.02 held", "Al -1.43 2.02 3.02 held", "Ni -2.89 2.03 5.16", "Al -4.29 -0.01 4.99", "Ni -0.01 0.02 6.85", "Al -1.43 -2.08 7.68", "O -4.75 1.17 9.35", "P -6.19 0.65 9.54", "O -7.21 1.73 9.09", "O -6.43 -0.64 8.70", "C -6.44 0.21 11.26", "C -7.90 -0.00 11.67", "C -7.97 -0.55 13.10", "C -9.38 -0.72 13.65", "C -9.40 -1.32 15.06", "C -10.80 -1.49 15.64", "C -10.80 -2.13 17.03", "C -12.19 -2.30 17.63", "C -12.18 -2.95 19.01", "C -13.57 -3.12 19.63", "C -13.55 -3.77 21.01", "C -14.94 -3.95 21.61", "H -5.85 -0.71 11.40", "H -5.96 0.99 11.88", "H -8.39 -0.70 10.97", "H -8.46 0.95 11.59", "H -7.40 0.12 13.78", "H -7.44 -1.52 13.14", "H -9.89 0.26 13.67", "H -9.97 -1.36 12.97", "H -8.79 -0.70 15.73", "H -8.89 -2.31 15.03", "H -11.42 -2.10 14.96", "H -11.30 -0.50 15.70", "H -10.17 -1.52 17.72", "H -10.30 -3.12 16.98", "H -12.69 -1.31 17.70", "H -12.82 -2.90 16.95", "H -11.54 -2.36 19.70", "H -11.69 -3.95 18.94", "H -14.06 -2.13 19.70", "H -14.20 -3.72 18.95", "H -13.05 -4.76 20.93", "H -12.92 -3.17 21.69", "H -14.90 -4.46 22.59", "H -15.43 -2.97 21.76", "H -15.59 -4.55 20.95"]}, "run_times": ["rev-vdW-DF2 relaxation of a molecule in VASP, with the learned potential PET-MAD-S choosing the steps, 4 runs (43 atoms): 391 to 605 s each on 32 vCPUs (AMD EPYC, Intel Xeon).", "single points of a molecule in VASP, in rev-vdW-DF2, optB88-vdW, BEEF-vdW (43 atoms): 412 s on 32 vCPUs (AMD EPYC).", "single points of a molecule in VASP, in r²SCAN+rVV10 (43 atoms): 683 s on 32 vCPUs (AMD EPYC).", "rev-vdW-DF2 relaxation of a molecule in VASP, with the learned potential PET-MAD-S choosing the steps (2 atoms): 160 s on 8 vCPUs (AMD EPYC).", "single points of a molecule in VASP, in rev-vdW-DF2, optB88-vdW, BEEF-vdW (2 atoms): 206 s on 8 vCPUs (AMD EPYC).", "single points of a molecule in VASP, in r²SCAN+rVV10 (2 atoms): 183 s on 8 vCPUs (AMD EPYC).", "search over packings with the learned potential PET-MAD-S and D3 (57 atoms): 300 s on 16 vCPUs (AMD EPYC).", "rev-vdW-DF2 relaxation in VASP, with the learned potential PET-MAD-S choosing the steps, 7 runs (57 to 122 atoms): 1,103 to 7,780 s each on 32 vCPUs (AMD EPYC, Intel Xeon).", "rev-vdW-DF2 relaxation in VASP, with the learned potential PET-MAD-S choosing the steps, 5 runs (16 to 40 atoms): 409 to 2,626 s each on 16 vCPUs (AMD EPYC, Intel Xeon).", "single points in VASP, in rev-vdW-DF2, optB88-vdW, BEEF-vdW, 2 runs (57 to 122 atoms): 1,314 to 2,951 s each on 32 vCPUs (AMD EPYC, Intel Xeon).", "single points in VASP, in r²SCAN+rVV10, 4 runs (16 to 122 atoms): 2,711 to 8,701 s each on 32 vCPUs (AMD EPYC, Intel Xeon).", "single points in VASP, in rev-vdW-DF2, with spin, 2 runs (57 to 122 atoms): 914 to 1,395 s each on 32 vCPUs (AMD EPYC).", "single points in VASP, in rev-vdW-DF2, optB88-vdW, BEEF-vdW, 2 runs (16 to 40 atoms): 1,875 to 2,789 s each on 16 vCPUs (AMD EPYC).", "search over packings with the learned potential PET-MAD-S and D3, 2 runs (122 atoms): 521 to 876 s each on 32 vCPUs (AMD EPYC, Intel Xeon)."]}